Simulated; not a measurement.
{"title": "He dissolved in NbO-type WN, between its sites and at its vacancies", "series": ["He in conducting nitrides, at vacancies", "He in conducting nitrides, between the sites", "Light impurities in NbO-type WN, at N vacancies", "Light impurities in NbO-type WN, at W vacancies", "Light impurities in NbO-type WN, between the sites"], "method": "Plane-wave PAW DFT in VASP 6.6.1, in a neutral periodic cell of the ideal crystal, of fixed size, with no spin–orbit coupling. The supercells have no spin, though PBEsol tested the guest's main structures for a moment. The learned potentials PET-MAD-S 1.6 and PET-OMAD-S 1.0 proposed structures and shaped the optimiser's steps, and give none of the values. r²SCAN relaxed them with quicker settings: a coarse 2×2×2 k-mesh, a smearing of 0.2 eV, a cutoff of 400 eV, and softer PAW datasets, some with fewer semicore shells. Those also gave the guest's force constants, by central differences with the host held still. Its final energies are single points at 500 eV, with the recommended or harder datasets, on a 5×5×5 mesh in the coarse mesh's density (Harris's energy), extrapolated from a smearing of 0.1 eV to none. For those each structure was given any symmetry that it had within 0.1 Å, and stretched to those datasets' lattice, which was relaxed at 800 eV. r²SCAN+rVV10, PBEsol and RPBE gave single points at those structures on the coarse mesh, stretched to each one's own lattice (for r²SCAN+rVV10 only to first order, by the pressure), and take r²SCAN's correction for the mesh and its force constants. Each relaxed its own gases and elements.", "search": "Each potential relaxed the guest from starts all over the crystal and within 2.8 Å of each vacancy, and shook the lowest forms. Forms with a neighbour of another element in the vacancy, and the guest at that neighbour's site, were also sought. r²SCAN screened the unlike low ones by single points, and relaxed the likeliest. A lower form can be missed, and the guest meets no other defect or guest. Twenty random cases were searched again, harder and from another seed but with the same potentials. They gave no lower interstitial, and one trap that was 0.04 eV lower. ", "definitions": "A solution energy is that of putting one guest atom in the crystal, in the lowest form found, and is positive where that costs energy. It's static unless it has the zero-point energies, of the guest and the gas alone. At a vacancy the guest may take the empty site or lie beside it, and the removed atom joins its own pure element (N₂ gas; body-centred cubic W), so those energies are lower in a crystal that is poor in that element, and the sites are not for one equilibrium. A binding energy is that gained when an interstitial guest meets a vacancy that is already there. A solubility is the guests per host atom in equilibrium with 1 bar of each named gas, for an ideal gas and guests that don't meet. Above about −2 it only says how far the guest's activity must fall for the solution to be dilute, and any compound that the guest forms with the host would cap it. Values at a temperature count the guest's own harmonic vibrations and its equivalent places, but not the host's vibrations, expansion, melting or changes of phase, which can be worth a decade or two. A relaxation volume is the defect's swelling of the crystal at a fixed shape: the rise in the cell's pressure times its volume, over the bulk modulus for an even scaling of the perfect crystal. A free crystal's can differ much where the crystal is anisotropic or its atoms shift under pressure, and a small one even in sign. The strain energy is roughly what the even swelling would release, and hasn't been taken off.", "known_errors": "We found no sound measurement for this sort of guest and host, so these values are unchecked. In tests, a still finer mesh moved solution and binding energies by up to 0.07 eV (6%) in eight cases, harder datasets at 600 eV by up to 0.04 eV (1%) in six, and a self-consistent density moved five solution energies by up to 0.03 eV (1%). Seventeen metals' vacancies were within 3% of a second program's. The fine mesh's own correction can be 0.6 eV (20 to 60%), so the other methods, which borrow it, aren't wholly independent. The cell's size wasn't tested. Relaxation volumes come from the coarse mesh, and were up to 12% off for five interstitials, and probably about 20% for copper's vacancy, though one doubtful test gave 50%.", "host": {"name": "NbO-type WN", "structure": "NbO type, which is rock salt with ordered vacancies on a quarter of both sites", "space_group": "Pm-3m (221)", "r²SCAN lattice constants, Å": [4.107, 4.107, 4.107], "r²SCAN bulk modulus, under a uniform stretch with no relaxation, GPa": 372, "supercell": "96 sites, about 12 Å or more from their images", "formation energy, eV per atom": {"r²SCAN": -0.45, "r²SCAN+rVV10": -0.51, "PBEsol": -0.54, "RPBE": -0.23}, "r²SCAN mean Bader charges, e": {"W": 1.46, "N": -1.46}}, "forms": {"as an interstitial": {"solution energy, eV": {"from He gas": {"static": {"r²SCAN": 1.52, "r²SCAN+rVV10": 1.44, "PBEsol": 1.38, "RPBE": 1.75}, "with zero-point energies": {"r²SCAN": 1.65, "r²SCAN+rVV10": 1.57, "PBEsol": 1.51, "RPBE": 1.88}}}, "agreement": "r²SCAN, r²SCAN+rVV10, PBEsol and RPBE put the static solution energy from He gas from 1.38 to 1.75 eV, a spread of 24% of r²SCAN's value.", "log₁₀ of the solubility in this form": {"under He": {"100 °C": {"r²SCAN": -28.7, "r²SCAN+rVV10": -27.7, "PBEsol": -26.8, "RPBE": -31.8}, "400 °C": {"r²SCAN": -19.2, "r²SCAN+rVV10": -18.6, "PBEsol": -18.1, "RPBE": -20.9}, "800 °C": {"r²SCAN": -14.8, "r²SCAN+rVV10": -14.4, "PBEsol": -14.1, "RPBE": -15.9}}}, "r²SCAN's lowest form": {"form": "The guest lies 2.05 Å from the nearest site, which is one of N.", "guest's nearest atoms' distances, Å": {"N": [2.1, 2.1, 2.1, 2.1, 2.1, 2.1]}, "guest's Bader charge, e": -0.06, "guest's Bader volume, Å³": 4.0, "quanta of the guest's vibrations, meV": [88, 88, 88], "relaxation volume, Å³": 1.5, "strain energy of the fixed cell, eV": 0.0, "atoms around the guest (x y z from it, Å)": "N 0.00 -2.10 0.00; N 0.00 0.00 2.10; N -2.10 0.00 0.00; N 2.10 0.00 0.00; N 0.00 0.00 -2.10; N 0.00 2.10 0.00; W 0.00 -2.06 -2.06; W 2.06 -2.06 0.00; W 2.06 0.00 2.06; W -2.06 0.00 -2.06; W 0.00 2.06 2.06; W -2.06 2.06 0.00; W -2.06 -2.06 0.00; W 0.00 -2.06 2.06; W -2.06 0.00 2.06; W 2.06 0.00 -2.06; W 2.06 2.06 0.00; W 0.00 2.06 -2.06"}}, "at the N vacancy": {"lone vacancy's formation energy, eV": {"r²SCAN": 3.07, "r²SCAN+rVV10": 3.27, "PBEsol": 3.22, "RPBE": 2.43}, "solution energy, with the making of the vacancy, eV": {"from He gas": {"static": {"r²SCAN": 4.53, "r²SCAN+rVV10": 4.67, "PBEsol": 4.57, "RPBE": 4.1}, "with zero-point energies": {"r²SCAN": 4.65, "r²SCAN+rVV10": 4.79, "PBEsol": 4.69, "RPBE": 4.22}}}, "binding energy, eV": {"static": {"r²SCAN": 0.05, "r²SCAN+rVV10": 0.04, "PBEsol": 0.03, "RPBE": 0.08}, "with zero-point energies": {"r²SCAN": 0.06, "r²SCAN+rVV10": 0.05, "PBEsol": 0.04, "RPBE": 0.09}}, "agreement": "r²SCAN, r²SCAN+rVV10, PBEsol and RPBE put the static binding energy from 0.03 to 0.08 eV, a spread of 100% of r²SCAN's value.", "note": "The guest is hardly bound, or repelled, at the places tried near that vacancy, and one further off may bind it more.", "log₁₀ of the vacancies per host atom that would trap half of the guests": {"100 °C": {"r²SCAN": -1.9, "r²SCAN+rVV10": -1.8, "PBEsol": -1.7, "RPBE": -2.3}, "400 °C": {"r²SCAN": -1.6, "r²SCAN+rVV10": -1.5, "PBEsol": -1.4, "RPBE": -1.8}, "800 °C": {"r²SCAN": -1.4, "r²SCAN+rVV10": -1.4, "PBEsol": -1.3, "RPBE": -1.6}}, "in r²SCAN": {"form": "The guest lies 1.94 Å from the nearest site, which is one of N. Site with no atom of its own within 0.7 Å: N (1.9 Å from the guest).", "guest's nearest atoms' distances, Å": {"N": [2.1, 2.1, 2.1, 2.1, 2.18]}, "guest's Bader charge, e": -0.07, "guest's Bader volume, Å³": 4.4, "quanta of the guest's vibrations, meV": [62, 90, 90], "relaxation volume, Å³": 1.6, "strain energy of the fixed cell, eV": 0.0, "atoms around the guest (x y z from it, Å)": "N 2.10 0.00 0.11; N 0.00 2.10 0.11; N -2.10 0.00 0.11; N 0.00 -2.10 0.11; N 0.00 0.00 2.18; W 2.14 0.00 -1.95; W 0.00 2.14 -1.95; W -2.14 0.00 -1.95; W 0.00 -2.14 -1.95; W 2.05 2.05 0.09; W -2.05 2.05 0.09; W 2.05 -2.05 0.09; W -2.05 -2.05 0.09; W 2.06 0.00 2.17; W 0.00 2.06 2.17; W -2.06 0.00 2.17; W 0.00 -2.06 2.17"}}, "at the W vacancy": {"lone vacancy's formation energy, eV": {"r²SCAN": 4.09, "r²SCAN+rVV10": 4.27, "PBEsol": 4.54, "RPBE": 3.71}, "solution energy, with the making of the vacancy, eV": {"from He gas": {"static": {"r²SCAN": 5.34, "r²SCAN+rVV10": 5.47, "PBEsol": 5.74, "RPBE": 5.15}, "with zero-point energies": {"r²SCAN": 5.45, "r²SCAN+rVV10": 5.58, "PBEsol": 5.85, "RPBE": 5.26}}}, "binding energy, eV": {"static": {"r²SCAN": 0.26, "r²SCAN+rVV10": 0.23, "PBEsol": 0.18, "RPBE": 0.31}, "with zero-point energies": {"r²SCAN": 0.29, "r²SCAN+rVV10": 0.26, "PBEsol": 0.2, "RPBE": 0.33}}, "agreement": "r²SCAN, r²SCAN+rVV10, PBEsol and RPBE put the static binding energy from 0.18 to 0.31 eV, a spread of 50% of r²SCAN's value.", "log₁₀ of the vacancies per host atom that would trap half of the guests": {"100 °C": {"r²SCAN": -4.7, "r²SCAN+rVV10": -4.3, "PBEsol": -3.5, "RPBE": -5.3}, "400 °C": {"r²SCAN": -3.1, "r²SCAN+rVV10": -2.8, "PBEsol": -2.4, "RPBE": -3.4}, "800 °C": {"r²SCAN": -2.3, "r²SCAN+rVV10": -2.2, "PBEsol": -1.9, "RPBE": -2.5}}, "in r²SCAN": {"form": "The guest is on a site of W, 0.0 Å from its centre.", "guest's nearest atoms' distances, Å": {"N": [2.15, 2.15, 2.15, 2.15]}, "guest's Bader charge, e": -0.08, "guest's Bader volume, Å³": 5.0, "quanta of the guest's vibrations, meV": [53, 83, 83], "relaxation volume, Å³": -0.1, "strain energy of the fixed cell, eV": 0.0, "atoms around the guest (x y z from it, Å)": "N -2.15 0.00 0.00; N 0.00 0.00 2.15; N 0.00 0.00 -2.15; N 2.15 0.00 0.00; W -2.11 1.96 0.00; W 0.00 1.96 2.11; W 0.00 -1.96 -2.11; W 2.11 -1.96 0.00; W -2.11 -1.96 0.00; W 0.00 -1.96 2.11; W 0.00 1.96 -2.11; W 2.11 1.96 0.00"}}}, "run_times": ["a perfect crystal, relaxed in r²SCAN in VASP, 3 runs (1 to 6 atoms): 75 to 415 s each on 32 vCPUs (AMD EPYC).", "a perfect crystal, relaxed in PBEsol in VASP, 2 runs (1 to 6 atoms): 55 to 109 s each on 32 vCPUs (AMD EPYC).", "a perfect crystal, relaxed in RPBE in VASP, 2 runs (1 to 6 atoms): 168 to 188 s each on 32 vCPUs (AMD EPYC).", "a perfect crystal, relaxed in r²SCAN+rVV10 in VASP, 2 runs (1 to 6 atoms): 73 to 269 s each on 32 vCPUs (AMD EPYC).", "a reference gas, relaxed in r²SCAN in VASP, with its vibrations, 2 runs (1 to 2 atoms): 48 to 351 s each on 16 vCPUs (AMD EPYC).", "a reference gas, relaxed in PBEsol in VASP, with its vibrations, 2 runs (1 to 2 atoms): 33 to 131 s each on 16 vCPUs (AMD EPYC).", "a reference gas, relaxed in RPBE in VASP, with its vibrations, 2 runs (1 to 2 atoms): 43 to 185 s each on 16 vCPUs (AMD EPYC).", "a reference gas, relaxed in r²SCAN+rVV10 in VASP, with its vibrations, 2 runs (1 to 2 atoms): 65 to 1,448 s each on 16 vCPUs (AMD EPYC).", "single points in r²SCAN and r²SCAN+rVV10 in VASP, with Bader charges by critic2, and r²SCAN's levels on the fine mesh, 7 runs (95 to 97 atoms): 1,518 to 5,492 s each on 32 vCPUs (AMD EPYC, Intel Xeon).", "a PBEsol single point in VASP, on the coarse mesh, 7 runs (95 to 97 atoms): 477 to 714 s each on 16 vCPUs (AMD EPYC, Intel Xeon).", "a RPBE single point in VASP, on the coarse mesh, 7 runs (95 to 97 atoms): 727 to 1,221 s each on 16 vCPUs (AMD EPYC, Intel Xeon).", "a search for forms and paths with the learned potential PET-MAD-S 1.6, which only proposes structures (97 atoms): 706 s on 8 vCPUs (Intel Xeon).", "a search for forms and paths with the learned potential PET-OMAD-S 1.0, which only proposes structures (97 atoms): 420 s on 8 vCPUs (Intel Xeon).", "the choice of the next runs, with any further paths from the learned potential PET-MAD-S 1.6, 20 runs: 2 to 428 s each on 4 vCPUs (AMD EPYC, Intel Xeon).", "a r²SCAN single point in VASP, to screen a proposed structure, 45 runs (95 to 97 atoms): 458 to 2,098 s each on 16 vCPUs (AMD EPYC, Intel Xeon).", "a r²SCAN relaxation in VASP, with the guest's force constants, 6 runs (96 to 97 atoms): 2,555 to 4,319 s each on 32 vCPUs (AMD EPYC, Intel Xeon).", "a r²SCAN search for a saddle in VASP, with the guest's force constants and a descent to its ends, 5 runs (97 atoms): 801 to 19,034 s each on 32 vCPUs (AMD EPYC, Intel Xeon).", "a r²SCAN search for a saddle in VASP, from an elastic band, with the guest's force constants and a descent to its ends, 3 runs (97 atoms): 5,289 to 18,566 s each on 32 vCPUs (AMD EPYC, Intel Xeon).", "PBEsol single points in VASP, with and without spin, 4 runs (96 to 97 atoms): 1,202 to 1,908 s each on 16 vCPUs (AMD EPYC).", "a search for single sites' forms with the learned potential PET-MAD-S 1.6, which only proposes structures, 2 runs (95 atoms): 425 to 642 s each on 4 vCPUs (AMD EPYC).", "a search for single sites' forms with the learned potential PET-OMat-S 1.0, which only proposes structures, 2 runs (95 atoms): 342 to 377 s each on 4 vCPUs (AMD EPYC).", "a r²SCAN relaxation in VASP, 2 runs (95 atoms): 1,080 to 1,667 s each on 32 vCPUs (AMD EPYC).", "a search for the guest's forms at a vacancy with the learned potential PET-MAD-S 1.6, which only proposes structures, 4 runs (96 atoms): 171 to 319 s each on 8 vCPUs (AMD EPYC, Intel Xeon).", "a search for the guest's forms at a vacancy with the learned potential PET-OMAD-S 1.0, which only proposes structures, 2 runs (96 atoms): 80 to 104 s each on 8 vCPUs (Intel Xeon)."]}